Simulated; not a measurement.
{"title": "In dissolved in Ta₂AlC", "series": ["Guests in Ta₂AlC, between the sites", "Guests in Ta₂AlC, on the Al site", "Guests in Ta₂AlC, on the C site", "Guests in Ta₂AlC, on the Ta site", "In in conducting carbides, between the sites", "In in conducting carbides, on a metal's site", "In in conducting carbides, on a non-metal's site"], "method": "Plane-wave PAW DFT in our DFT code, in a neutral periodic cell of the ideal crystal, of fixed size, at 0 K, with no zero-point energy or spin–orbit coupling. The learned potential PET-OMat-S 1.0 proposed starting structures, and gives none of the values. r²SCAN relaxed them with quicker settings: a 2×2×2 k-mesh, a smearing of 0.2 eV, coarser grids, larger cores for a host's late metals, and plane waves that fade out around 390 eV. r²SCAN's energies are single points at those structures, on a 6×6×5 mesh (interpolated from a coarser one) with that cutoff at 390 eV and a search for lower electronic and magnetic states, and are extrapolated from a smearing of 0.1 eV to none. PBEsol, RPBE and optB86b-vdW gave single points on the coarse mesh, with spin only where r²SCAN has moments and with those structures stretched to each one's own lattice, and take r²SCAN's correction for the mesh. Tantalum has 13 valence electrons.", "definitions": "A solution energy is that of putting one guest atom in the crystal, and is positive where that costs energy. The guest comes from body-centred tetragonal In. A removed host atom joins its own pure element (body-centred cubic Ta; face-centred cubic Al; diamond), so energies for different sites aren't for one equilibrium. A relaxation volume is by how much the defect would swell the crystal at a fixed shape (which the bulk modulus also assumes), from the cell's pressure. The strain energy is roughly what that swelling would take off the solution energy, and hasn't been taken off.", "known_errors": "These solution energies haven't been checked against measurements. In tests, a final mesh 1.6 times as dense moved 9 solution energies by 0.03 eV on average (0.9% of their size, and 0.06 eV at most). Cells of twice the size moved 15 solution energies by 0.05 eV on average (1.4% of their size, and 0.19 eV at most). VASP in our DFT code's place moved 9 solution energies by 0.01 eV on average (0.3% of their size, and 0.03 eV at most).", "host": {"name": "Ta₂AlC", "structure": "layered MAX phase", "space_group": "P6_3/mmc (194)", "r²SCAN lattice constants, Å": [3.076, 3.076, 13.93], "r²SCAN bulk modulus, GPa": 205, "supercell": "128 sites, at least 12.3 Å from their images", "formation energy, eV per atom": {"r²SCAN": -0.62, "PBEsol": -0.58, "RPBE": -0.56, "optB86b-vdW": -0.57}}, "sites": {"on the Ta site": {"solution energy, eV": {"against pure Ta": {"r²SCAN": 3.5, "PBEsol": 3.58, "RPBE": 3.57, "optB86b-vdW": 3.55}}, "agreement": "r²SCAN, PBEsol, RPBE and optB86b-vdW put it from 3.50 to 3.58 eV, a spread of 2% of r²SCAN's value.", "in r²SCAN": {"guest's nearest atoms' distances, Å": {"C": [2.57, 2.57, 2.57], "Al": [2.7, 2.7, 2.7], "Ta": [3.09, 3.1, 3.1, 3.1, 3.11, 3.11]}, "guest's moment, μB": 0.0, "relaxation volume, Å³": 5.3, "those distances in the perfect crystal, Å": {"C": [2.18, 2.18, 2.18]}, "guest's distance from the site, Å": 0.53, "largest move of a host atom, Å": 0.27, "strain energy of the fixed cell, eV": 0.01, "atoms around the guest (x y z from it, Å)": "C 1.56 0.90 -1.83; C -1.56 0.90 -1.83; C 0.00 -1.81 -1.83; Al 1.75 -1.01 1.78; Al -1.75 -1.01 1.78; Al 0.00 2.03 1.78; Ta 1.54 2.63 -0.56; Ta -1.54 2.63 -0.56; Ta -3.05 0.01 -0.56; Ta 3.05 0.01 -0.56; Ta 1.51 -2.66 -0.56; Ta -1.51 -2.66 -0.56"}}, "on the Al site": {"solution energy, eV": {"against pure Al": {"r²SCAN": 0.72, "PBEsol": 0.63, "RPBE": 0.85, "optB86b-vdW": 0.75}}, "agreement": "r²SCAN, PBEsol, RPBE and optB86b-vdW put it from 0.63 to 0.85 eV, a spread of 31% of r²SCAN's value.", "in r²SCAN": {"guest's nearest atoms' distances, Å": {"Ta": [2.88, 2.88, 2.88, 2.88, 2.89, 2.89], "Al": [3.11, 3.11, 3.11, 3.11, 3.12, 3.12]}, "guest's moment, μB": 0.0, "relaxation volume, Å³": 5.1, "those distances in the perfect crystal, Å": {"Ta": [2.85, 2.85, 2.85, 2.85, 2.85, 2.85], "Al": [3.08, 3.08, 3.08, 3.08, 3.08, 3.08]}, "guest's distance from the site, Å": 0.0, "largest move of a host atom, Å": 0.04, "strain energy of the fixed cell, eV": 0.01, "atoms around the guest (x y z from it, Å)": "Ta -1.56 0.89 -2.26; Ta 1.56 0.89 2.26; Ta -1.56 0.89 2.26; Ta 1.56 0.89 -2.26; Ta 0.00 -1.81 -2.26; Ta 0.00 -1.81 2.26; Al -3.11 0.01 0.00; Al -1.57 2.69 0.00; Al 3.11 0.01 0.00; Al 1.57 2.69 0.00; Al 1.54 -2.71 0.00; Al -1.54 -2.71 0.00"}}, "on the C site": {"solution energy, eV": {"against pure C": {"r²SCAN": 9.72, "PBEsol": 9.36, "RPBE": 9.42, "optB86b-vdW": 9.27}}, "agreement": "r²SCAN, PBEsol, RPBE and optB86b-vdW put it from 9.27 to 9.72 eV, a spread of 5% of r²SCAN's value.", "in r²SCAN": {"guest's nearest atoms' distances, Å": {"Ta": [2.49, 2.49, 2.49, 2.49, 2.49, 2.49], "C": [3.09, 3.09, 3.1, 3.1, 3.1, 3.1]}, "guest's moment, μB": 0.0, "relaxation volume, Å³": 23.3, "those distances in the perfect crystal, Å": {"Ta": [2.18, 2.18, 2.18, 2.18, 2.18, 2.18]}, "guest's distance from the site, Å": 0.0, "largest move of a host atom, Å": 0.32, "strain energy of the fixed cell, eV": 0.19, "atoms around the guest (x y z from it, Å)": "Ta 0.00 -2.02 -1.46; Ta 0.00 2.02 1.45; Ta -1.75 -1.03 1.45; Ta 1.75 -1.03 1.45; Ta -1.75 1.03 -1.45; Ta 1.75 1.03 -1.45; C -3.09 0.00 0.00; C 3.09 0.00 0.00; C -1.55 -2.68 0.00; C 1.55 -2.68 0.00; C -1.55 2.68 0.00; C 1.55 2.68 0.00"}}, "added, as an interstitial": {"solution energy, eV": {"r²SCAN": 2.86, "PBEsol": 2.72, "RPBE": 2.96, "optB86b-vdW": 2.78}, "agreement": "r²SCAN, PBEsol, RPBE and optB86b-vdW put it from 2.72 to 2.96 eV, a spread of 8% of r²SCAN's value.", "in r²SCAN": {"form": "The guest is on a site of Al, 0.07 Å from its centre. Empty or shared site: Al (3.0 Å from the guest). An atom of Al (3.2 Å from the guest) lies off the sites, 2.42 Å from an atom of Al. An atom of Al (4.2 Å from the guest) lies off the sites, 2.4 Å from an atom of Al.", "guest's nearest atoms' distances, Å": {"Ta": [2.88, 2.88, 2.88, 2.88, 2.93, 2.93], "Al": [3.05, 3.07, 3.11, 3.17, 3.17, 3.24]}, "guest's moment, μB": 0.0, "relaxation volume, Å³": 17.3, "atoms around the guest (x y z from it, Å)": "Ta 0.08 -1.74 2.29; Ta 0.08 -1.74 -2.29; Ta -1.51 0.93 -2.27; Ta -1.51 0.93 2.26; Ta 1.60 0.93 2.27; Ta 1.60 0.93 -2.27; Al -3.05 0.08 0.00; Al 1.59 2.63 0.00; Al -1.52 2.72 0.00; Al 3.17 0.09 0.00; Al -0.29 -3.16 0.00; Al 2.05 -2.51 0.00", "strain energy of the fixed cell, eV": 0.1}}}, "run_times": ["r²SCAN relaxation of the perfect supercell, in our DFT code (128 atoms): 80 s on 16 vCPUs (AMD EPYC).", "r²SCAN single points at the full cutoff, on the fine mesh with a search for lower electronic states, and on the coarse mesh, in our DFT code (128 atoms): 468 s on 32 vCPUs (AMD EPYC).", "single points in PBEsol, RPBE, optB86b-vdW, in our DFT code (128 atoms): 204 s on 8 vCPUs (AMD EPYC).", "relaxations of a reference crystal or molecule in each functional, in our DFT code, 10 runs (1 to 8 atoms): 4 to 43 s each on 8 vCPUs (AMD EPYC, Intel Xeon).", "a search for single sites' forms with the learned potential PET-OMat-S 1.0, which only proposes structures, 3 runs (128 atoms): 61 to 76 s each on 4 vCPUs (Intel Xeon).", "r²SCAN relaxations of one site, in our DFT code, 3 runs (128 atoms): 93 to 204 s each on 8 vCPUs (AMD EPYC 9755, Intel Xeon Platinum 8488C).", "r²SCAN single points at the full cutoff, on the fine mesh with a search for lower electronic states, and on the coarse mesh, in our DFT code, 7 runs (128 to 129 atoms): 30 to 69 s each on one H100.", "single points in PBEsol, RPBE, optB86b-vdW, in our DFT code, 4 runs (128 to 129 atoms): 11 to 46 s each on one H100.", "a search for forms and paths with the learned potential PET-OMat-S 1.0, which only proposes structures, 2 runs (129 atoms): 1,482 to 4,240 s each on 8 vCPUs (AMD EPYC, Intel Xeon).", "a stretch of the search for the lowest path, which is many r²SCAN relaxations and elastic bands, in our DFT code, 2 runs (129 atoms): 1,221 to 1,324 s each on one H100."]}